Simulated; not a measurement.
{"formula": "Li7CoN4", "space_group": "P4_2/nmc", "property": "magnetic ground state among collinear orders", "method": {"name": "r²SCAN", "program": "dft", "known_error": "On insulators without a U in our tests, it told rightly whether a magnet has a net moment or is an antiferromagnet in 124 of 135, missed measured ordered moments by 0.4 μB on average, and gave an order to 9 of 22 that really have none. Its competing phases and elements may have used any of our builds. Put on one zero, their energies agreed within 0.13 meV per atom in nine of ten, but about one magnetic run in fifty ended in another state."}, "caution": "Some of these results are doubtful; see the notes after them.", "values": {"magnetic_order": "none", "kind_of_order_is_decided_in_this_method": true, "net_moment_μB_per_formula_unit": 0.0, "list_of_orders": [{"order": "no moments", "energy_meV_per_magnetic_atom": -49}, {"order": "spins opposed in all of the Co–Co pairs at 4.73 Å, half at 5.31 Å and all at 6.73 Å (2.2 μB on Co)", "energy_meV_per_magnetic_atom": -24}, {"order": "spins opposed in none of the Co–Co pairs at 4.73 Å, half at 5.31 Å and all at 6.73 Å (2.2 μB on Co)", "energy_meV_per_magnetic_atom": -20}, {"order": "spins opposed in all of the Co–Co pairs at 4.73 Å, half at 5.31 Å and half at 6.73 Å (2.2 μB on Co)", "energy_meV_per_magnetic_atom": -4.4}, {"order": "parallel spins (2.3 μB on Co)", "energy_meV_per_magnetic_atom": 0}]}, "structure": {"origin_choice": 2, "cell": {"a": 6.657, "c": 4.779}, "sites": [["Li", "2a", 0.75, 0.25, 0.75], ["Li", "4d", 0.25, 0.25, 0.1492], ["Li", "8f", 0.011, 0.989, 0.25], ["Co", "2b", 0.75, 0.25, 0.25], ["N", "8g", 0.25, 0.5244, 0.9582]], "relaxed_in": "r²SCAN", "starting_structure": "a guess, made by putting other elements into another crystal's structure, and relaxing or resizing it with learned potentials"}, "ground_state": {"method": "r²SCAN", "program": "dft", "energy_above_hull_meV_per_atom": 0}, "notes_on_the_results": {"notes": ["By their coarse meshes of k-points, the list's energies can be several meV off.", "This is the lowest state found from eight collinear starts. The list's distances and energies, per Co, are from rougher runs with fewer k-points, on the structure relaxed from parallel spins. With the two compared states relaxed and with the full k-points, this state lies 189 meV per Co below parallel spins. The list leaves out further states, from −3.4 up. In the list, the states at −24, −20, −4.4 and 0 are metals.", "In r²SCAN, a gap as narrow as this crystal's is often half the real one, or less."]}}